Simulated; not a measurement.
{"property": "segregation of a dopant, solute or vacancy to a planar fault", "host": "InSb", "host_structure": "zinc-blende", "fault": "intrinsic stacking fault on (1 1 1)", "guest": "S on a site of Sb, at a charge of +1", "series": ["Guests on sites of Sb at the intrinsic stacking fault on (1 1 1) in zinc-blende InSb"], "definition": "A segregation energy is that of the cell with the guest at a site, less that with it at the reference, 8.1 Å from the fault's middle. A negative one means that the fault binds the guest. The cell has a uniform background of opposite charge, and no free carriers. The record is for this charge alone, which needn't be the stable one. The fault is polar: in r²SCAN an electron's potential energy steps by +0.004 eV across it, as the height rises towards the cation face. So a positive guest lies 0.004 eV higher anywhere below the fault, until free carriers screen the step. Its energies are shifted to count from the crystal on the other side, with the repeated cell's own field taken out. Every method takes r²SCAN's step, so they agree more than they otherwise would. ", "method": "r²SCAN in VASP 6.6.1, with plane waves and PAW, in a fixed periodic cell of 120 sites, in which the faults lie 19 Å apart and the guest 16.1 Å from its images. The learned potential PET-MAD, which knows no charge, relaxed 20 starts, with the guest or its neighbours pushed off each site. r²SCAN relaxed every atom, from each ideal site, shaken and without symmetry. It took the PAW files Sb_GW, In and S, and our own optimiser moved the atoms. Any Bader charges are critic2's, on VASP's grid, and any moments are within the PAW spheres. The plane waves had a cutoff of 350 eV, with Gaussian smearing of 0.01 eV, and energies are taken to zero width. The k-mesh was 2×2×1, shifted off Γ. Each final structure was run with and without spin, unless it had closed shells and a gap of over 0.4 eV, and the lower state kept. HSE06 and PBEsol repeated the main sites as single points on r²SCAN's structures, at 350 and 350 eV. The structures were scaled by 0.996 for PBEsol, which brings the pure host to that functional's own volume. HSE06 began from r²SCAN's spin, at the one k-point (¼, ¼, ¼) and with a coarser grid for the orbitals, and its energies add r²SCAN's change from those to its own mesh and grid. There is no spin–orbit coupling, and no vibration or temperature. Neighbours are listed out to 3.47 Å, or to 1.22 times the nearest one's distance if that is more. The clean fault's and the perfect crystal's values are from smaller cells, with their own meshes and cutoffs. VASP's warning BRMIX is harmless where it comes from starting a charged cell with neutral atoms' densities.", "known_errors": "No segregation energy has been checked against a measurement. Wider or longer cells moved ten guests' energies by 0.003 eV (3%) on average, and at most by 0.019. A search with about three times the starts, and harder shakes, changed one of 32 cases drawn at random by over 0.01 eV: an interstitial H, by 0.08. None of those guests had a lone pair. Any checks and tests that are quoted were made in another program, our DFT code, on like cells. On 33 cases in semiconductors, the two programs' segregation energies differed on average by 0.005 eV (2%) in r²SCAN and 0.004 (2%) in HSE06, and at most by 0.04 of 1.5 eV.", "doubts": ["Some of these results are doubtful; see the notes after them."], "segregation_energy_on_the_site_nearest_the_fault's_middle_eV": {"r2SCAN": -0.016, "HSE06": -0.018, "PBEsol": -0.019}, "agreement": "The methods agree on the sign. They span 0.003, or 17% of their mean size.", "sites": [{"height_ang": -0.48, "segregation_energy_eV": {"r2SCAN": -0.016, "HSE06": -0.018, "PBEsol": -0.019}, "r2SCAN": {"without_the_guest": {"stacking": "hexagonal", "neighbours_ang": "3 In at 2.844, 1 In at 2.855"}, "neighbours_ang": "3 In at 2.739, 1 In at 2.751", "move_off_the_site_ang": 0.02, "bader_charge_e": -0.9, "gap_on_a_mesh_that_misses_the_band_edges_eV": 1.04}}, {"height_ang": 3.33, "segregation_energy_eV": {"r2SCAN": -0.005, "HSE06": -0.008, "PBEsol": -0.007}, "r2SCAN": {"without_the_guest": {"stacking": "hexagonal", "neighbours_ang": "3 In at 2.843, 1 In at 2.854"}, "neighbours_ang": "3 In at 2.740, 1 In at 2.749", "move_off_the_site_ang": 0.0, "bader_charge_e": -0.9, "gap_on_a_mesh_that_misses_the_band_edges_eV": 1.02}}, {"height_ang": -4.28, "segregation_energy_eV": {"r2SCAN": 0.008}, "r2SCAN": {"without_the_guest": {"stacking": "cubic", "neighbours_ang": "4 In at 2.843"}, "neighbours_ang": "4 In at 2.740", "move_off_the_site_ang": 0.01, "bader_charge_e": -0.9, "gap_on_a_mesh_that_misses_the_band_edges_eV": 1.02}}, {"height_ang": 7.12, "segregation_energy_eV": {"r2SCAN": 0.013}, "r2SCAN": {"without_the_guest": {"stacking": "cubic", "neighbours_ang": "4 In at 2.842"}, "neighbours_ang": "1 In at 2.736, 3 In at 2.742", "move_off_the_site_ang": 0.0, "bader_charge_e": -0.9, "gap_on_a_mesh_that_misses_the_band_edges_eV": 1.01}}, {"height_ang": -8.07, "role": "the reference", "stands_at_eV": 0.004, "r2SCAN": {"without_the_guest": {"stacking": "cubic", "neighbours_ang": "4 In at 2.842"}, "neighbours_ang": "1 In at 2.734, 3 In at 2.741", "move_off_the_site_ang": 0.01, "bader_charge_e": -0.9, "gap_on_a_mesh_that_misses_the_band_edges_eV": 1.0}}], "clean_fault_r2SCAN": {"energy_mJ_per_m2": 34.8, "expansion_along_the_normal_ang": 0.02, "volume_for_each_site_ang3": 35.42}, "perfect_crystal_r2SCAN": {"space_group": "F-43m (216)", "unstrained_cell_to_which_the_indices_refer": {"a_ang": 6.566, "b_ang": 6.566, "c_ang": 6.566, "alpha": 90.0, "beta": 90.0, "gamma": 90.0}, "bulk_modulus_at_fixed_shape_and_sites_GPa": 43, "unstrained_gap_on_its_own_denser_mesh_eV": 0.0}, "structures_r2SCAN": {"about": "The atoms are those nearest the guest, in Å from it, with z along the fault's normal.", "cell_ang": [[13.928, -8.041, 0.0], [0.0, 16.083, 0.0], [0.0, 0.0, 18.974]], "at_a_height_of_-0.48_ang": ["S 0.000 0.000 0.000", "In 2.238 1.292 0.909", "In 0.002 -2.584 0.910", "In -2.236 1.293 0.910", "In 0.002 0.000 -2.751", "Sb -2.318 -3.961 -0.020", "Sb -4.589 -0.028 -0.020", "Sb -2.269 3.991 -0.020", "Sb 2.273 3.990 -0.020", "Sb 2.322 -3.961 -0.020", "Sb 4.593 -0.027 -0.020", "Sb -2.311 1.336 -3.744", "Sb -2.280 1.319 3.769", "Sb 0.002 -2.671 -3.744", "Sb 0.003 -2.635 3.769", "Sb 2.315 1.335 -3.744", "Sb 2.286 1.319 3.768", "In 0.004 0.001 4.807"], "at_the_reference": ["S 0.000 0.000 0.000", "In 0.003 0.000 -2.734", "In -2.237 -1.294 0.911", "In 2.240 -1.292 0.909", "In 0.003 2.585 0.910", "Sb -2.307 1.333 -3.730", "Sb -2.274 -1.316 3.757", "Sb 0.003 -2.668 -3.729", "Sb 0.004 2.629 3.757", "Sb 2.313 1.333 -3.730", "Sb 2.281 -1.316 3.756", "Sb -4.592 0.019 -0.017", "Sb -2.277 -3.989 -0.016", "Sb -2.312 3.969 -0.016", "Sb 2.317 3.968 -0.016", "Sb 4.596 0.019 -0.016", "Sb 2.283 -3.989 -0.016"]}, "notes_on_the_results": {"doubts": ["The two farthest sites differ by 0.013 eV, or 81% of the largest energy near the fault, so the reference is that uncertain."]}, "run_times": ["r²SCAN relaxation of the perfect crystal, in VASP (2 atoms): 174 s on 16 vCPUs (AMD EPYC).", "r²SCAN relaxation of a fault, with single points of it and of the perfect crystal, in VASP, 2 runs (10 to 28 atoms): 151 to 492 s each on 32 vCPUs (Intel Xeon).", "a search of a guest's sites and forms on the learned potential PET-MAD (120 atoms): 77 s on 16 vCPUs (AMD EPYC).", "r²SCAN runs of the wide cell without a guest, in VASP, 2 runs (120 atoms): 443 to 1,441 s each on 32 vCPUs (AMD EPYC).", "r²SCAN relaxation and single point of a guest at one site, in VASP, 5 runs (120 atoms): 1,012 to 3,084 s each on 32 vCPUs (AMD EPYC).", "HSE06 single points on r²SCAN's structures, in VASP, 3 runs (120 atoms): 1,119 to 1,240 s each on 32 vCPUs (AMD EPYC, Intel Xeon).", "PBEsol search for the perfect crystal's volume, in VASP (2 atoms): 21 s on 16 vCPUs (Intel Xeon).", "PBEsol single points on r²SCAN's structures, in VASP, 3 runs (120 atoms): 140 to 227 s each on 32 vCPUs (AMD EPYC)."]}